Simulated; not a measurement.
{"formula": "VFe4AlSi2", "space_group": "R-3m", "property": "Seebeck coefficient against doping and temperature", "of": {"carriers": "holes"}, "method": {"name": "Boltzmann equation at a constant relaxation time, on HSE06's bands with spin–orbit coupling", "program": "The DFT code and BoltzTraP2 26.3.1", "known_error": "In our tests on 16 doped crystals with gaps under 1 eV in r²SCAN, it missed 66 measured coefficients by 20 μV/K in the median, and nine in ten by under 70. Our tests had bands that were fitted to HSE06's levels at fewer k-points."}, "notes": ["In an intermetallic compound of a transition metal, HSE06 can make the gap far too wide.", "Each mass is that of one parabolic band with as many holes and the same conductivity or Seebeck coefficient. Those are of the holes alone, and count the undoped crystal's own among them.", "The values without an axis are for grains of all orientations side by side.", "While one sign of carrier conducts, the coefficient depends on how the relaxation time changes with energy, and not on its length. The second set of values has scattering in proportion to the density of states, which in doped crystals missed measurements by more, nearly always falling short, and sometimes had the wrong sign.", "Doping only moves the Fermi level in the static crystal's bands, which is crude at 10²¹ per cm³. Phonon drag and polarons are left out, and whether the crystal can be so doped or so heated isn't calculated.", "The remaining notes are on the crystal's structure and ground state.", "In an intermetallic compound, boride, carbide or silicide of a transition metal, the gap in r²SCAN can be too wide as well as too narrow."], "caution": "Some of these results are doubtful; see the notes after them.", "values": {"net_doping_per_cm3": [1e+18, 1e+19, 1e+20, 1e+21], "seebeck_coefficient_microvolt_per_K": {"300 K": [569, 373, 194, 72], "600 K": [682, 485, 292, 126], "900 K": [732, 543, 347, 165]}, "seebeck_coefficient_with_scattering_by_density_of_states_microvolt_per_K": {"300 K": [482, 288, 122, 41], "600 K": [602, 404, 217, 86], "900 K": [670, 475, 282, 123]}, "seebeck_coefficient_by_axis_microvolt_per_K": {"a": {"300 K": [572, 376, 197, 72], "600 K": [685, 487, 294, 126], "900 K": [733, 544, 348, 164]}, "c": {"300 K": [542, 346, 162, 64], "600 K": [653, 456, 265, 131], "900 K": [723, 535, 342, 178]}}, "conductivity_over_relaxation_time_1e18_per_ohm_m_s": {"300 K": [0.026, 0.26, 2.5, 21], "600 K": [0.023, 0.23, 2.3, 21], "900 K": [0.022, 0.21, 2.1, 20]}, "conductivity_over_relaxation_time_by_axis_1e18_per_ohm_m_s": {"a": {"300 K": [0.036, 0.35, 3.5, 30], "600 K": [0.032, 0.32, 3.2, 29], "900 K": [0.03, 0.3, 3.0, 28]}, "c": {"300 K": [0.0077, 0.076, 0.68, 3.4], "600 K": [0.0052, 0.052, 0.49, 3.7], "900 K": [0.0045, 0.044, 0.43, 3.8]}}, "undoped_seebeck_coefficient_microvolt_per_K": {"900 K": 564}, "undoped_seebeck_coefficient_with_scattering_by_density_of_states_microvolt_per_K": {"900 K": 780}, "undoped_seebeck_coefficient_by_axis_microvolt_per_K": {"a": {"900 K": 568}, "c": {"900 K": 514}}, "undoped_conductivity_over_relaxation_time_1e18_per_ohm_m_s": {"900 K": 0.0035}, "undoped_conductivity_over_relaxation_time_by_axis_1e18_per_ohm_m_s": {"a": {"900 K": 0.0049}, "c": {"900 K": 0.00074}}, "undoped_carriers_of_each_sign_per_cm3": {"900 K": 1.3e+17}, "fermi_level_below_the_valence_band_top_eV": {"300 K": [-0.1, -0.04, 0.04, 0.17], "600 K": [-0.27, -0.15, -0.02, 0.15], "900 K": [-0.46, -0.28, -0.1, 0.12]}, "conductivity_mass_in_electron_masses": {"300 K": [1.1, 1.1, 1.1, 1.3], "600 K": [1.2, 1.2, 1.2, 1.4], "900 K": [1.3, 1.3, 1.3, 1.4]}, "seebeck_mass_in_electron_masses": {"300 K": [1.8, 1.8, 2.0, 2.5], "600 K": [2.2, 2.2, 2.2, 2.4], "900 K": [2.3, 2.3, 2.3, 2.3]}, "highest_power_factor_over_relaxation_time_1e10_W_per_m_K2_s": {"300 K": 12, "600 K": 33, "900 K": 54}, "doping_at_that_power_factor_per_cm3": {"300 K": 4e+20, "600 K": 9e+20, "900 K": 1e+21}, "seebeck_coefficient_at_that_power_factor_microvolt_per_K": {"300 K": 106, "600 K": 136, "900 K": 165}, "gap_of_these_bands_eV": 1.4}, "structure": {"cell": {"a": 3.92, "c": 19.24}, "sites": [["V", "3a", 0, 0, 0], ["Fe", "6c", 0, 0, 0.1236], ["Fe", "6c", 0, 0, 0.3732], ["Al", "3b", 0, 0, 0.5], ["Si", "6c", 0, 0, 0.2486]], "relaxed_in": "r²SCAN", "starting_structure": "a guess, made by putting other elements into another crystal's structure, and relaxing or resizing it with learned potentials"}, "ground_state": {"method": "r²SCAN", "program": "dft", "energy_above_hull_meV_per_atom": 0, "magnetic_order": "none"}, "notes_on_the_results": {"notes": ["HSE06's levels were calculated at every k-point. A rough fit to them, from r²SCAN's bands, served only to choose the first of those k-points.", "The bands have a gap of 1.40 eV, against a gap of 0.67 eV in r²SCAN with spin–orbit coupling.", "Within 0.3 eV of their top, the valence bands have maxima at Γ (one valley), at Γ (one valley, 0.02 eV lower) and at Γ (one valley, 0.16 eV lower).", "The sums count the calculated bands' states within 1.2 eV of the band edges, with BoltzTraP2's limit on the Fermi function's argument (fd._FD_XMAX) set to 60. For the second set, our script finds the mean squared velocity at each energy in bins of 0.005 meV, on up to eight randomly shifted k-meshes.", "BoltzTraP2 interpolated the bands from 145 k-points that symmetry leaves distinct, and misses further points near the edges by about 1 meV. As a check, the sums were repeated with those further points in the interpolation, with other random shifts. That changes the given tables of Seebeck coefficients and conductivities by 1% or less, with a coefficient's size taken as at least 86 μV/K and at most 500.", "The undoped values hang on the gap, and the coefficient above all on the assumption that electrons and holes have the same relaxation time. At 300 and 600 K so few carriers cross the gap that they aren't given.", "The highest power factor is sought among the dopings of 10¹⁷ to 10²¹ per cm³ that give the coefficient the carriers' own sign, and leave the Fermi level within 0.5 eV of the gap. At 900 K it is still rising at one of those limits."]}, "run_times": {"this_property": ["r²SCAN+SOC single point with band energies, 5 runs (8 atoms, 242 k-points): from 9 s (bands at 50 k-points) to 12 s (bands at 118 k-points) on 16 vCPUs (AMD EPYC), summing to 52 s.", "r²SCAN+SOC single point with band energies, 2 runs (8 atoms, 242 k-points): 11 s (bands at 8 k-points) and 15 s (bands at 13 k-points) on 4 vCPUs (AMD EPYC).", "Gaussian-process model of a hybrid's correction to the bands, 5 runs: 1 to 3 s each on 4 vCPUs (AMD EPYC), summing to 9 s.", "HSE06+SOC single point with band energies, 4 runs (8 atoms, 49 k-points, light settings): from 51 s to 63 s (both of those: bands at 19 k-points) on 16 vCPUs (AMD EPYC), summing to 3.9 min.", "HSE06+SOC single point with band energies, 3 runs (8 atoms, 49 k-points, light settings): from 68 s (bands at 15 k-points) to 9.8 min (bands at 145 k-points) on 16 vCPUs (Intel Xeon), summing to 19 min.", "BoltzTraP2, band interpolation and Boltzmann transport, 2 runs (8 atoms, 13 bands): 22 s (145 irreducible k-points) and 24 s (185 irreducible k-points) on 4 vCPUs (AMD EPYC).", "BoltzTraP2, band interpolation and search for valleys (8 atoms, 13 bands, 145 irreducible k-points): 6 s on 4 vCPUs (AMD EPYC).", "Together these used 6.5 vCPU-hours."]}}